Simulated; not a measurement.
{"formula": "Sr5Hf3F22", "space_group": "P2_12_12", "property": "orbital make-up of the electronic states", "method": {"name": "r²SCAN, with Löwdin's projections of the states", "program": "our DFT code", "known_error": "In our tests on 61 crystals, our DFT code and VASP agreed within 0.05 eV on a centre and 1 point on a share nine times in ten, but another choice of orbitals often changes a share by 10 to 60% of itself, and typically moves a centre by 0.1 eV, or by 0.3 for an early metal's d and 0.7 for a metal's p."}, "notes": ["Our DFT code projects the states on free atoms' orbitals, made orthogonal by Löwdin's method, and our own script averages over energy, so counts and shares are approximate.", "A shell's centre is the mean energy of the middle 80% of its filled states, over all its element's atoms, and its marks are the means around their 10% and 90% points. Its count includes its share of the bonds, so a formally empty shell has one too.", "What a shell has below the lowest energy that is counted, as in the 2s bands of N, O and F, is left out, so its count can be short.", "Energies are from the valence-band top, and states are counted down to −12 eV. A shell may have gaps between its marks, so its centre is a mean and needn't be a level. Weight in a distant band can pull a mark far out, and the centre too.", "The shares of the highest filled and the lowest empty state are means over any states that are degenerate with them. Those within 0.3 eV can differ, since a flatter band nearby can outweigh that state.", "The rest of the states lies in shells that aren't named, such as most elements' outer s, or in no orbital, as between the atoms. Most metals' empty p shells aren't projected on, so their neighbours' counts and shares take in part of that weight.", "The empty d shell of Sr is projected on for the shares, and not for the counts.", "The d shell of Sr is wide enough to take in part of the neighbours' states, so its weight in the filled states can be too high.", "These states are calculated without spin–orbit coupling, which would split Hf 5d.", "The remaining notes are on the crystal's structure and ground state.", "The gap of a halide in r²SCAN is typically 25 to 35% too narrow, by our tests."], "structure": {"cell": {"a": 7.621, "b": 10.304, "c": 10.243}, "sites": [["Sr", "2a", 0, 0, 0.0207], ["Sr", "2a", 0, 0, 0.4613], ["Sr", "2b", 0, 0.5, 0.937], ["Sr", "4c", 0.2356, 0.2945, 0.2534], ["Hf", "2b", 0, 0.5, 0.5385], ["Hf", "4c", 0.2463, 0.212, 0.7741], ["F", "4c", 0.0118, 0.2019, 0.875], ["F", "4c", 0.0292, 0.6575, 0.1244], ["F", "4c", 0.0651, 0.8409, 0.294], ["F", "4c", 0.068, 0.1536, 0.6344], ["F", "4c", 0.0892, 0.6096, 0.3703], ["F", "4c", 0.0912, 0.3896, 0.7063], ["F", "4c", 0.2109, 0.6084, 0.6003], ["F", "4c", 0.2123, 0.3927, 0.4737], ["F", "4c", 0.2159, 0.0177, 0.8301], ["F", "4c", 0.2363, 0.1127, 0.1148], ["F", "4c", 0.2403, 0.8455, 0.0752]], "relaxed_in": "r²SCAN", "starting_structure": "a guess, made by putting other elements into another crystal's structure, and relaxing or resizing it with learned potentials"}, "values": {"filled_shells": {"Hf 5d": {"electrons_per_atom": 1.4, "centre_eV": -3.05, "lower_mark_eV": -3.6, "upper_mark_eV": -2.1}, "F 2p": {"electrons_per_atom": 5.6, "centre_eV": -1.62, "lower_mark_eV": -3.2, "upper_mark_eV": -0.4}}, "shares_within_0.3_eV_of_the_valence_band_top_percent": {"F 2p": 97, "Sr 4d": 1, "the rest": 1}, "shares_within_0.3_eV_of_the_conduction_band_bottom_percent": {"Hf 5d": 83, "F 2p": 11, "Sr 4d": 1, "the rest": 5}, "shares_of_the_highest_filled_state_percent": {"F 2p": 98, "Sr 4d": 1, "the rest": 1}, "shares_of_the_lowest_empty_state_percent": {"Hf 5d": 86, "F 2p": 10, "Sr 4d": 1, "the rest": 4}}, "ground_state": {"method": "r²SCAN", "program": "our DFT code", "energy_above_hull_meV_per_atom": 0, "magnetic_order": "none"}, "run_times": {"this_property": ["Our DFT code, r²SCAN single point with density of states, 2 runs (60 atoms, 36 k-points, 288-point k-mesh for the density of states): 10 to 17 min each on 16 vCPUs (Intel Xeon).", "Of these, the runs added for the analysis of the shells (methods run: r²SCAN) used 2.8 vCPU-hours.", "Of these, the runs added for the analysis of the band edges (methods run: r²SCAN) used 4.4 vCPU-hours.", "A calculation may also rest on runs that weren't added for it."]}}